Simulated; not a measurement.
{"reaction": "Hf(CH3O)(MeCp)2(CH3) + Si(OH)(NH2)3 → Hf(OSi(NH2)3)(MeCp)2(CH3) + CH3OH", "site": "Si(OH)(NH2)3 stands for a silanol on nitride. The surface is silicon nitride.", "what": "Exchange. It breaks Hf–O and H–O, and makes Hf–O and H–O.", "abbreviations": {"MeCp": "methylcyclopentadienyl, C6H7"}, "about": "In area-selective deposition, unwanted growth often starts at a few sites or flaws of the surface that should stay bare. This is one first reaction at such a site, of a precursor, a fragment of one, an inhibitor, a co-reactant or a by-product. The second reactant is a small molecule that stands for one site of a surface, and its other groups only cap the bonds that would go on into the solid. It's free in the gas, so it lacks the solid's stiffness, crowding and neighbouring sites, and a cap that bends round and binds can set a value or a trend. Each molecule is taken as a monomer, though some dimerise, as many of Al's do. The entropies and rates are those of two free molecules, so they don't give a chance of sticking to a surface. The reaction was listed by rule, so the same pair may react faster in another way, and its molecules may never have been made. A complex may be held by a cap, and needn't be the lowest. Formulas show which atoms were joined at the start, and no multiple bonds.", "method": {"program": "PySCF 2.15.1, in Gaussian basis sets with density fitting. Elements beyond Kr have scalar-relativistic core potentials, and lighter ones no relativity.", "search": "The learned potential OrbMol-v2 searched each molecule's shapes, conformers and spins. It sought the path from random guesses with the bonds half made, and by drawing the free molecules together, and followed each saddle down on both sides. Isomers of one complex are taken to interconvert freely.", "structures": "The lowest few forms of each molecule and the lowest path's saddles were relaxed in ωB97X-D3(BJ), in def2-TZVP with def2-SVP on C and H. So were that path's intermediates, and the reactants' complex and the deepest one where the potential binds them by over 34 kJ/mol, in one whole spin. That functional also gave the harmonic vibrations (by finite differences), the dipoles, the Mayer bond orders and the Hirshfeld charges, whose free atoms are spherical, spin-restricted Hartree–Fock ones.", "energies": "Single points on those structures in def2-TZVPD, with no counterpoise correction. ωB97M-V is the main method, and each molecule has the spin that is lowest in it. Open shells are unrestricted, and so is a singlet saddle, pair's complex or molecule with a partly filled d shell, where ωB97X-D3(BJ) finds that lower. Those states were tested for stability only in that functional, from which the others start. The d⁰ molecules of Cr, Ru and Os were tested too, unless a doubt says otherwise, but are taken as open shells only where all four functionals prefer that by 8 kJ/mol or more, since exact exchange favours it. Other singlet molecules are restricted and untested. r²SCAN has no exact exchange, and usually puts barriers too low. Spin–orbit coupling is left out, but for the levels of free O, OH and halogen atoms, which are from separate first-order PBE0 runs in our DFT code.", "thermal_terms": "Ideal gases at 1 bar, of rigid rotors with unscaled harmonic vibrations, each in one conformer. The entropy of modes under about 100 cm⁻¹ is damped by Grimme's formula. All the methods share these terms.", "rates": "Transition-state theory from the free reactants over each saddle, with Eckart's tunnelling. That is in series with their meeting, as hard spheres 5 Å across, and with the products' parting, by detailed balance with such a meeting (or for a single product, with its falling apart at kT/h). They're forward rates, in the limit of high pressure, with any complex in a steady state. An error of 10 kJ/mol changes one eightfold at 300 °C. The shared entropies' error can be tenfold too, and isn't in the spread."}, "known_errors": ["Against measurements on small molecules, ωB97M-V missed three of our five marks. Its reaction enthalpies are off by 7 kJ/mol on average (8%) in 27 cases with no transition metal, which passed, and by 20 (24%) in 14 with one, which missed. Its 16 rates of abstraction are off threefold on average, which passed. Its 12 other rates are off twentyfold, and their changes between like cases by 106%, which missed. The worst are its only two of transition metals: Ti(NMe2)4 with NH3 is ten million times too slow, for no known reason, and Fe(CO)4 with H2, which changes spin, 20,000 times too fast. Its 20 activation energies are off by 7 kJ/mol (42%), which missed. In that order CCSD(T), which lacks that Ti case, is off by 6%, 16%, elevenfold, eightfold and 21%. Four more cases have no calculated rate. Nearly all the rates are of silanes and germanes, and none is of Mo, W, Ru, Rh or Ir, nor of an exchange between centres, a silylation, an addition to an oxo or a transfer of O.", "In 47 random cases with a rate, most of them small, a separate search from other random starts gave one over ten times higher in 1 (2%), by 300,000 times, and over ten times lower in 2.", "DFT refines only the potential's lowest saddle for a stage, unless that fails. ", "No site's model was checked against a measurement on a surface. So a small difference between two sites may be chance."], "molecules": {"Hf(CH3O)(MeCp)2(CH3)": {"spin": "singlet", "reacting_bonds": ["Hf–O 1.95 Å, order 1.03"], "charges_e": ["Hf +0.56"], "dipole_D": 1.67, "symmetry_number": 1}, "Si(OH)(NH2)3": {"spin": "singlet", "reacting_bonds": ["H–O 0.96 Å, order 0.94"], "dipole_D": 1.44, "symmetry_number": 1}, "Hf(OSi(NH2)3)(MeCp)2(CH3)": {"spin": "singlet", "reacting_bonds": ["Hf–O 1.96 Å, order 0.97"], "charges_e": ["Hf +0.58"], "dipole_D": 0.91, "symmetry_number": 1}, "CH3OH": {"spin": "singlet", "reacting_bonds": ["H–O 0.96 Å, order 0.98"], "dipole_D": 1.78, "symmetry_number": 1}}, "reaction_enthalpy_at_298_K_kJ_mol": {"ωB97M-V": -28.0, "PW6B95-D3(BJ)": -27.8, "PBE0-D3(BJ)": -28.6, "r²SCAN-D4": -24.4, "range": "4.2 kJ/mol, 15% of their mean size", "signs": "agree"}, "of_which_zero_point_kJ_mol": 1.2, "reaction_entropy_at_298_K_J_mol_K": -29.6, "ωB97M-V_reaction_free_energy_at_1_bar_kJ_mol": {"100 °C": -16.6, "200 °C": -13.1, "300 °C": -9.3, "400 °C": -5.5}, "paths": [{"whole_spin": "singlet", "tries": 224, "path": "The lowest found. A lower one may exist.", "stages": [{"saddle_between": "the reactants' complex and the products' complex, by descents on the potential, whose saddle is like this one", "imaginary_mode_cm-1": "575i", "enthalpy_over_the_free_reactants_at_298_K_kJ_mol": {"ωB97M-V": -10.6, "PW6B95-D3(BJ)": -10.5, "PBE0-D3(BJ)": -11.1, "r²SCAN-D4": -11.6, "range": "1.1 kJ/mol, 10% of their mean size", "signs": "agree"}, "of_which_zero_point_kJ_mol": -1.5, "entropy_at_298_K_J_mol_K": -212.7, "parting": ["Hf–O 2.18 Å, order 0.61", "H–O 1.17 Å, order 0.44"], "forming": ["Hf–O 2.32 Å, order 0.49", "H–O 1.21 Å, order 0.41"], "charge_on_the_first_reactants_atoms_e": 0.06, "structure_Å": "Hf 0.00 0.00 0.00; C 0.17 -2.26 0.37; H 0.64 -2.51 1.34; H 0.75 -2.77 -0.41; H -0.83 -2.74 0.38; C 2.20 -1.12 -2.55; H 1.55 -0.72 -3.34; H 1.85 -2.13 -2.31; H 3.22 -1.20 -2.95; C 2.16 -0.23 -1.33; C 1.86 1.15 -1.31; H 1.57 1.74 -2.18; C 1.92 1.60 0.03; H 1.72 2.62 0.38; C 2.31 0.50 0.84; H 2.46 0.52 1.92; C 2.46 -0.62 0.00; H 2.74 -1.62 0.32; C -3.51 0.43 0.18; H -3.42 1.06 -0.71; H -4.39 0.77 0.76; H -3.71 -0.61 -0.14; C -2.26 0.50 1.02; C -1.71 -0.55 1.79; H -2.09 -1.56 1.84; C -0.55 -0.06 2.45; H 0.11 -0.64 3.10; C -0.42 1.31 2.13; H 0.37 1.98 2.48; C -1.45 1.65 1.23; H -1.58 2.63 0.76; C -1.62 -2.01 -2.18; H -2.48 -2.25 -1.53; H -0.94 -2.88 -2.17; H -2.00 -1.88 -3.21; O -0.95 -0.86 -1.76; N -0.43 3.97 -1.39; H -0.53 4.94 -1.62; H 0.53 3.76 -1.15; Si -1.35 2.81 -2.26; N -1.13 2.57 -3.95; H -1.31 3.30 -4.61; H -0.42 1.93 -4.28; N -2.95 3.41 -2.14; H -3.30 3.81 -1.28; H -3.69 3.05 -2.72; O -0.98 1.38 -1.59; H -1.20 0.30 -2.00"}], "lowest_complexes_found": [{"what": "the products' complex", "enthalpy_over_the_free_reactants_at_298_K_kJ_mol": {"ωB97M-V": -58.8, "PW6B95-D3(BJ)": -56.3, "PBE0-D3(BJ)": -60.8, "r²SCAN-D4": -55.3, "range": "5.5 kJ/mol, 10% of their mean size", "signs": "agree"}, "entropy_at_298_K_J_mol_K": -179.0, "parting": ["Hf–O 4.10 Å, order 0.00", "H–O 2.96 Å, order 0.00"], "forming": ["Hf–O 1.97 Å, order 0.93", "H–O 0.98 Å, order 0.90"], "charge_on_the_first_reactants_atoms_e": 0.06}, {"what": "the reactants' complex", "enthalpy_over_the_free_reactants_at_298_K_kJ_mol": {"ωB97M-V": -40.4, "PW6B95-D3(BJ)": -39.4, "PBE0-D3(BJ)": -40.0, "r²SCAN-D4": -39.0, "range": "1.4 kJ/mol, 4% of their mean size", "signs": "agree"}, "entropy_at_298_K_J_mol_K": -199.5, "parting": ["Hf–O 1.97 Å, order 0.88", "H–O 0.98 Å, order 0.84"], "forming": ["Hf–O 3.92 Å, order 0.05", "H–O 1.82 Å, order 0.06"], "charge_on_the_first_reactants_atoms_e": 0.07}]}], "rates": {"°C": [100, 200, 300, 400], "log10_rate_constant_cm3_per_molecule_and_s": {"ωB97M-V": [-16.2, -16.5, -16.6, -16.7], "PW6B95-D3(BJ)": [-16.2, -16.5, -16.6, -16.7], "PBE0-D3(BJ)": [-16.1, -16.4, -16.6, -16.7], "r²SCAN-D4": [-16.0, -16.3, -16.5, -16.7], "range": [0.2, 0.2, 0.1, 0.0]}, "ωB97M-V_log10_chance_per_collision": [-6.6, -6.9, -7.1, -7.3], "ωB97M-V_limited_at_300_°C_by": "a saddle", "ωB97M-V_tunnelling_factor_at_the_highest_saddle": [1.0, 1.0, 1.0, 1.0]}, "doubts": ["Some of these results are doubtful; see the notes after them."], "notes_on_the_results": {"doubts": ["Its highest saddle lies below the free reactants in electronic energy, where transition-state theory overstates the rate. No barrier was sought on the way into the complex before it."]}, "run_times": ["search over shapes, conformers and spins, with the learned potential OrbMol-v2, 2 runs (36 to 42 atoms): 297 to 562 s each on 16 vCPUs (AMD EPYC).", "ωB97X-D3(BJ) relaxations and vibrations, and single points in four functionals, in PySCF (36 atoms): 8,254 s on 16 vCPUs (AMD EPYC).", "search over shapes, conformers and spins, with the learned potential OrbMol-v2, 2 runs (6 to 12 atoms): 12 to 25 s each on 4 vCPUs (AMD EPYC, Intel Xeon).", "ωB97X-D3(BJ) relaxations and vibrations, and single points in four functionals, in PySCF (12 atoms): 212 s on 8 vCPUs (AMD EPYC).", "ωB97X-D3(BJ) relaxations and vibrations, and single points in four functionals, in PySCF (42 atoms): 10,272 s on 32 vCPUs (AMD EPYC).", "ωB97X-D3(BJ) relaxations and vibrations, and single points in four functionals, in PySCF (6 atoms): 31 s on 4 vCPUs (AMD EPYC).", "search for a reaction's path, with the learned potential OrbMol-v2 (48 atoms): 4,539 s on 16 vCPUs (AMD EPYC).", "ωB97X-D3(BJ) saddle search and vibrations, and single points in four functionals, in PySCF (48 atoms): 13,876 s on 32 vCPUs (AMD EPYC).", "ωB97X-D3(BJ) relaxation of a complex, its vibrations, and single points in four functionals, in PySCF, 2 runs (48 atoms): 19,186 to 25,032 s each on 32 vCPUs (AMD EPYC).", "search for a reaction's path, with the learned potential OrbMol-v2 (48 atoms): 3,170 s on 32 vCPUs (AMD EPYC)."]}